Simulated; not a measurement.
{"series": "Wet etching by water, helped by NH₃, with 3 further water molecules: Si–N(SiH₃)₂, with NH₂ or OH on the centre", "what_changes": "the number of OH groups on the centre", "about": "These values are gathered from the members' own records, and the series may have further members that aren't given here. A pair of members is compared in the methods that have both. The methods disagree on it if two put it in opposite orders, each by more than any stated margin, and it's otherwise too close to tell if one is within that margin. Signs are counted likewise. A percentage is null where the mean size is within the margin. Agreement between methods doesn't show that they're right.", "quantities": [{"quantity": "the free-energy barrier at 25 °C, in kJ/mol, as the largest rise from the separate reactants, their complex or an intermediate", "methods_and_checks": ["Each cluster is a free molecule, whose name gives the bond that breaks after a dash, or as atoms 1 and 2 of its SMILES, and one step's rate isn't a film's etch rate. The functionals' values are def2-TZVPD single points by PySCF 2.15.1, in SMD water unless another continuum is named, on B3LYP-D4's structures, which a learned potential proposed, and with B3LYP-D4's vibrations. Any CCSD(T) is Psi4 1.11's DLPNO, with MP2's correction to the basis limit and ωB97M-V's solvation. The separate reactants are the cluster alone, and the etchant with its waters, each at 1 mol/L but for water, which is pure. Every method's barrier is along the path whose top is the lowest found by ωB97M-V, though it may start from a minimum beside that path, and every method's highest free energy is on that same path, which needn't be the lowest by the other methods. These calculations missed their check against measurements. ωB97M-V's barriers are 13 kJ/mol (17%) off on average for molecules in water, and order 49 of 53 clearly different pairs rightly, but its differences are about as far off as the measured ones are large. Against films' etch rates it's 27 kJ/mol (30%) off for Si, Ge and their compounds, and 44 (54%) too low for metals' oxides. It orders only 24 of 35 clear pairs of films rightly, and wrongly makes nitride faster than silica in dilute HF, and Ge slower than Si in H₂O₂.", "Water's own path also runs in such a bath, so a barrier above water's doesn't mean that this etchant slows the step."]}, {"quantity": "the path's highest free energy above the separate reactants at 25 °C, in kJ/mol", "methods_and_checks": ["Each cluster is a free molecule, whose name gives the bond that breaks after a dash, or as atoms 1 and 2 of its SMILES, and one step's rate isn't a film's etch rate. The functionals' values are def2-TZVPD single points by PySCF 2.15.1, in SMD water unless another continuum is named, on B3LYP-D4's structures, which a learned potential proposed, and with B3LYP-D4's vibrations. Any CCSD(T) is Psi4 1.11's DLPNO, with MP2's correction to the basis limit and ωB97M-V's solvation. The separate reactants are the cluster alone, and the etchant with its waters, each at 1 mol/L but for water, which is pure. Every method's barrier is along the path whose top is the lowest found by ωB97M-V, though it may start from a minimum beside that path, and every method's highest free energy is on that same path, which needn't be the lowest by the other methods. These calculations missed their check against measurements. ωB97M-V's barriers are 13 kJ/mol (17%) off on average for molecules in water, and order 49 of 53 clearly different pairs rightly, but its differences are about as far off as the measured ones are large. Against films' etch rates it's 27 kJ/mol (30%) off for Si, Ge and their compounds, and 44 (54%) too low for metals' oxides. It orders only 24 of 35 clear pairs of films rightly, and wrongly makes nitride faster than silica in dilute HF, and Ge slower than Si in H₂O₂.", "Water's own path also runs in such a bath, so a barrier above water's doesn't mean that this etchant slows the step."], "members": [{"member": "Si(NH₂)₃–N(SiH₃)₂", "ωB97M-V": 75.6, "PBE0-D3(BJ)": 60.0, "r²SCAN-D4": 51.5, "LC-ωPBE-D3(BJ)": 67.1, "ωB97M-V in C-PCM": 86.9}, {"member": "Si(NH₂)₂(OH)–N(SiH₃)₂", "ωB97M-V": 75.8, "PBE0-D3(BJ)": 66.4, "r²SCAN-D4": 54.3, "LC-ωPBE-D3(BJ)": 77.3, "ωB97M-V in C-PCM": 78.1}, {"member": "Si(NH₂)(OH)₂–N(SiH₃)₂", "ωB97M-V": 68.0, "PBE0-D3(BJ)": 56.4, "r²SCAN-D4": 46.9, "LC-ωPBE-D3(BJ)": 61.2, "ωB97M-V in C-PCM": 73.9}, {"member": "Si(OH)₃–N(SiH₃)₂", "ωB97M-V": 75.0, "PBE0-D3(BJ)": 70.4, "r²SCAN-D4": 59.6, "LC-ωPBE-D3(BJ)": 71.1, "ωB97M-V in C-PCM": 80.0}], "agreement": {"margin": 4.0, "all methods": {"on_each_member's_sign": {"agree": 4, "disagree": 0}, "on_each_pair's_order": {"agree": 2, "disagree": 3, "too_close_to_tell": 1}}, "PBE0-D3(BJ) against ωB97M-V": {"on_each_member's_sign": {"agree": 4, "disagree": 0}, "on_each_pair's_order": {"agree": 2, "disagree": 0, "too_close_to_tell": 4}, "mean_difference": -10.3, "mean_absolute_difference_as_percent_of_the_mean_size": 14.0, "mean_absolute_difference_in_changes_between_members_as_percent_of_their_mean_size": null}, "r²SCAN-D4 against ωB97M-V": {"on_each_member's_sign": {"agree": 4, "disagree": 0}, "on_each_pair's_order": {"agree": 3, "disagree": 0, "too_close_to_tell": 3}, "mean_difference": -20.5, "mean_absolute_difference_as_percent_of_the_mean_size": 27.9, "mean_absolute_difference_in_changes_between_members_as_percent_of_their_mean_size": null}, "LC-ωPBE-D3(BJ) against ωB97M-V": {"on_each_member's_sign": {"agree": 4, "disagree": 0}, "on_each_pair's_order": {"agree": 3, "disagree": 0, "too_close_to_tell": 3}, "mean_difference": -4.43, "mean_absolute_difference_as_percent_of_the_mean_size": 7.0, "mean_absolute_difference_in_changes_between_members_as_percent_of_their_mean_size": null}, "ωB97M-V in C-PCM against ωB97M-V": {"on_each_member's_sign": {"agree": 4, "disagree": 0}, "on_each_pair's_order": {"agree": 3, "disagree": 0, "too_close_to_tell": 3}, "mean_difference": 6.13, "mean_absolute_difference_as_percent_of_the_mean_size": 8.3, "mean_absolute_difference_in_changes_between_members_as_percent_of_their_mean_size": null}}}]}